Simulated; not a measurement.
{"material": "amorphous Si₇₀Ta₃₀ oxynitride with 18% N", "family": "silicate, aluminate and oxynitride glasses", "design": {"Al": 0, "Mg": 0, "Sr": 0, "La": 0, "Y": 0, "Sc": 0, "Ta": 30, "Ti": 0, "nitrogen": 18}, "nominal_atomic_percent": {"Si": 23.55, "Ta": 10.09, "O": 54.41, "N": 11.94}, "method": "One small cell of this glass, which a learned potential quenched from the melt. r²SCAN in the DFT code relaxed the atoms without spin, in a cell whose volume the potential had set, and HSE06 was run on the result. A gap lies between a cell's highest filled and lowest empty levels at Γ, so tail and defect states count. The formation energy is from the elements' crystals and O₂ and N₂ molecules, with no correction. The quench is many orders of magnitude faster than any real melt's, and the glass has no hydrogen or pores, so a deposited film may be denser or lighter. This composition may crystallise, unmix or lose nitrogen when it is really melted.", "check_against_measurements": "None of these values has been checked against measurements.", "atoms_in_the_cell": {"N": 9, "O": 45, "Si": 18, "Ta": 9}, "shows_crystalline_order": false, "formation_energy_ev_per_atom": -2.57, "r2scan_gap_ev": 3.256, "hse06_gap_ev": 4.233, "relaxation": {"converged": true, "steps": 9, "energy_change_ev": -0.248, "largest_force_left_ev_per_angstrom": 0.023}, "structure_from_the_learned_potential": {"cubic_cell_side_angstrom": 10.594, "positions_angstrom": {"N": [[0.666, 8.81, 8.39], [6.458, 9.624, 7.903], [4.236, 10.367, 1.303], [4.552, 6.528, 3.672], [5.883, 4.363, 5.442], [7.721, 4.377, 1.306], [4.152, 2.081, 4.577], [4.385, 0.598, 9.233], [6.053, 8.265, 2.094]], "O": [[3.721, 8.725, 8.253], [9.28, 4.944, 9.694], [4.082, 4.826, 8.384], [1.91, 4.252, 9.852], [0.672, 3.756, 4.6], [10.507, 10.442, 1.02], [7.974, 10.466, 5.615], [1.536, 10.332, 4.841], [5.291, 6.469, 6.662], [7.701, 2.335, 4.839], [4.305, 0.023, 6.638], [9.88, 2.839, 0.489], [6.822, 8.117, 5.402], [2.265, 6.71, 8.938], [8.71, 8.571, 7.245], [5.32, 3.26, 0.229], [8.286, 9.569, 1.976], [9.981, 6.435, 7.645], [9.987, 1.635, 5.944], [9.724, 3.862, 7.31], [2.231, 9.587, 10.095], [3.327, 7.335, 1.735], [0.219, 8.17, 5.775], [2.042, 1.849, 6.465], [8.485, 6.975, 1.586], [4.113, 9.908, 4.127], [5.759, 2.772, 7.837], [5.435, 5.82, 1.039], [1.704, 4.505, 7.28], [7.513, 5.821, 3.705], [7.499, 5.239, 7.815], [9.434, 0.757, 3.496], [2.168, 7.887, 4.169], [0.611, 1.466, 9.262], [6.274, 1.064, 3.024], [6.813, 0.44, 10.207], [8.983, 10.226, 9.179], [5.53, 3.814, 2.722], [2.465, 1.474, 0.402], [1.944, 5.528, 3.191], [9.947, 5.077, 2.732], [1.296, 3.354, 2.01], [7.681, 2.827, 9.67], [7.419, 8.455, 10.3], [10.551, 8.991, 3.248]], "Si": [[3.389, 0.189, 10.563], [7.429, 9.193, 6.477], [9.723, 10.138, 2.452], [8.438, 5.553, 2.377], [2.88, 6.81, 3.253], [9.115, 5.144, 8.086], [2.498, 5.116, 8.563], [2.266, 8.343, 8.866], [4.923, 7.016, 2.01], [7.409, 9.784, 9.362], [4.749, 9.999, 8.045], [7.566, 8.276, 1.321], [10.213, 7.993, 7.265], [0.957, 8.868, 4.523], [0.788, 4.426, 3.113], [6.007, 4.313, 1.28], [8.63, 3.739, 10.591], [8.789, 1.141, 4.973]], "Ta": [[5.916, 2.006, 9.553], [5.88, 2.713, 4.188], [3.177, 0.683, 5.333], [5.727, 4.695, 7.329], [1.17, 2.803, 0.178], [5.29, 10.092, 2.72], [0.633, 3.109, 6.345], [0.163, 10.342, 9.705], [6.033, 6.355, 4.892]]}}, "structure_relaxed_by_dft": {"cubic_cell_side_angstrom": 10.594, "positions_angstrom": {"N": [[0.646, 8.78, 8.405], [6.46, 9.615, 7.913], [4.188, 10.321, 1.345], [4.536, 6.546, 3.701], [5.875, 4.396, 5.431], [7.714, 4.359, 1.322], [4.104, 2.15, 4.613], [4.397, 0.548, 9.279], [6.049, 8.245, 2.09]], "O": [[3.672, 8.736, 8.168], [9.271, 4.962, 9.723], [4.088, 4.822, 8.32], [1.896, 4.185, 9.734], [0.704, 3.752, 4.558], [10.492, 10.406, 1.064], [7.999, 10.456, 5.637], [1.542, 10.383, 4.857], [5.43, 6.504, 6.715], [7.599, 2.301, 4.853], [4.383, 0.105, 6.662], [9.923, 2.863, 0.477], [6.786, 8.173, 5.359], [2.281, 6.693, 8.926], [8.686, 8.51, 7.228], [5.333, 3.265, 0.207], [8.253, 9.547, 1.984], [9.997, 6.395, 7.628], [9.978, 1.693, 5.835], [9.811, 3.792, 7.411], [2.222, 9.545, 10.106], [3.334, 7.327, 1.752], [0.246, 8.177, 5.798], [2.032, 1.846, 6.507], [8.499, 6.952, 1.576], [4.167, 9.966, 4.169], [5.791, 2.74, 7.867], [5.43, 5.815, 1.033], [1.725, 4.562, 7.172], [7.497, 5.829, 3.695], [7.555, 5.139, 7.786], [9.349, 0.771, 3.467], [2.196, 7.978, 4.159], [0.615, 1.404, 9.289], [6.207, 1.139, 2.984], [6.853, 0.42, 10.213], [8.998, 10.199, 9.184], [5.433, 3.85, 2.706], [2.472, 1.459, 0.407], [1.888, 5.619, 3.224], [9.932, 5.061, 2.728], [1.365, 3.473, 1.954], [7.691, 2.815, 9.705], [7.43, 8.43, 10.298], [10.502, 9.003, 3.308]], "Si": [[3.383, 0.155, 10.586], [7.421, 9.184, 6.468], [9.674, 10.124, 2.485], [8.425, 5.547, 2.39], [2.881, 6.859, 3.278], [9.158, 5.092, 8.104], [2.509, 5.112, 8.471], [2.25, 8.327, 8.846], [4.928, 6.998, 2.023], [7.416, 9.761, 9.369], [4.742, 9.995, 8.056], [7.557, 8.24, 1.322], [10.202, 7.965, 7.268], [0.956, 8.922, 4.549], [0.793, 4.465, 3.107], [5.994, 4.31, 1.284], [8.644, 3.737, 0.008], [8.727, 1.159, 4.956]], "Ta": [[5.94, 1.996, 9.554], [5.817, 2.721, 4.153], [3.21, 0.696, 5.362], [5.758, 4.689, 7.298], [1.204, 2.815, 0.18], [5.307, 10.101, 2.721], [0.647, 3.088, 6.308], [0.16, 10.3, 9.756], [6.037, 6.381, 4.903]]}}, "run_times": ["a learned potential's quench at 7 K/ps in LAMMPS, 4 melts to a run, 4 runs (398 to 401 atoms): 4,054 to 4,330 s each on 4 vCPUs (AMD EPYC).", "a learned potential's quench of 6 small cells in LAMMPS (80 atoms): 198 s on 4 vCPUs (AMD EPYC).", "r²SCAN relaxation, 6 runs (80 to 83 atoms): 36 to 153 s each on 16 vCPUs (AMD EPYC, Intel Xeon).", "r²SCAN single point, 6 runs (80 to 83 atoms): 5 to 20 s each on 16 vCPUs (AMD EPYC, Intel Xeon).", "HSE06 single point, 6 runs (80 to 83 atoms): 13 to 25 s each on 16 vCPUs (AMD EPYC, Intel Xeon)."]}